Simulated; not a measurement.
{"formula": "NaEu2Te3", "space_group": "C2/c", "property": "magnetic ground state among collinear orders", "method": {"name": "r²SCAN+rVV10", "program": "dft", "known_error": "On compounds whose moments are Eu's in our tests, it told rightly whether a magnet has a net moment or is an antiferromagnet in 40 of 65, gave a net moment to 25 of the 51 antiferromagnets, and gave moments to all 6 that have no magnetic order. Its competing phases and elements may have used any of our builds. Put on one zero, their energies agreed within 0.13 meV per atom in nine of ten, but about one magnetic run in fifty ended in another state."}, "notes": ["The moments are spins alone, and a site's is that within a sphere whose radius is about 0.4 of its atom's shortest bond.", "A label such as Eu1 counts that element's sites, in the structure's order.", "The values with spin–orbit coupling rest on a further run, with no atom moved and the spins started along c. All the others leave it out.", "The polarisation is averaged over about 0.1 eV.", "r²SCAN can make the volume of a compound of divalent Eu 5% too small."], "caution": "Some of these results are doubtful; see the notes after them.", "values": {"magnetic_order": "ferromagnetic", "kind_of_order_is_decided_in_this_method": true, "net_moment_μB_per_formula_unit": 13.0, "magnetisation_T": 0.76, "site_moments_μB": {"Eu1": 6.64, "Eu2": 6.63, "Te1": -0.12, "Te2": -0.12}, "spin_polarisation_at_fermi_level_percent": 100, "whole_band_gap_of_the_insulating_spin_eV": 2.15, "with_spin_orbit": {"sizes_of_spin_moments_μB": {"Eu": 6.62}, "net_spin_moment_μB_per_formula_unit": 13.02}, "without_it_on_the_same_k_points": {"sizes_of_spin_moments_μB": {"Eu": 6.64}, "net_spin_moment_μB_per_formula_unit": 13.0}, "list_of_orders": [{"order": "parallel spins", "energy_meV_per_magnetic_atom": 0}, {"order": "spins opposed in half of the Eu1–Eu2 pairs at 4.52 Å, half of the Eu1–Eu1 pairs at 4.53 Å, none of the Eu2–Eu2 pairs at 4.56 Å, half of the Eu1–Eu2 pairs at 6.41 Å, half of the Eu2–Eu2 pairs at 6.41 Å and half of the Eu1–Eu1 pairs at 6.44 Å", "energy_meV_per_magnetic_atom": 6.2}, {"order": "spins opposed in none of the Eu1–Eu2 pairs at 4.52 Å, none of the Eu1–Eu1 pairs at 4.53 Å, all of the Eu2–Eu2 pairs at 4.56 Å, all of the Eu1–Eu2 pairs at 6.41 Å, none of the Eu2–Eu2 pairs at 6.41 Å and none of the Eu1–Eu1 pairs at 6.44 Å", "energy_meV_per_magnetic_atom": 7.4}, {"order": "spins opposed in half of the Eu1–Eu2 pairs at 4.52 Å, none of the Eu1–Eu1 pairs at 4.53 Å, half of the Eu2–Eu2 pairs at 4.56 Å, all of the Eu1–Eu2 pairs at 6.41 Å, all of the Eu2–Eu2 pairs at 6.41 Å and all of the Eu1–Eu1 pairs at 6.44 Å", "energy_meV_per_magnetic_atom": 14.8}]}, "structure": {"cell": {"a": 7.858, "b": 13.649, "c": 7.883, "beta": 109.69}, "sites": [["Na", "4e", 0, 0.5829, 0.25], ["Eu", "4e", 0, 0.2523, 0.25], ["Eu", "4e", 0, 0.9159, 0.25], ["Te", "4c", 0.25, 0.25, 0], ["Te", "8f", 0.2428, 0.0849, 0.5001]], "relaxed_in": "r²SCAN+rVV10", "starting_structure": "a guess, made by putting other elements into another crystal's structure, and relaxing or resizing it with learned potentials"}, "ground_state": {"method": "r²SCAN+rVV10", "program": "dft", "energy_above_hull_meV_per_atom": 5}, "notes_on_the_results": {"notes": ["By their coarse meshes of k-points, the list's energies can be several meV off.", "The pairs that Te bridges at over 140° are Eu–Te–Eu at 6.41 Å (177 to 180°) and 6.44 Å (180°).", "This is the lowest state found from 21 collinear starts. The list's distances and energies, per Eu, are from rougher runs with fewer k-points, on the structure relaxed from parallel spins. With the two compared states relaxed and with the full k-points, the best other state lies 6.7 meV per Eu higher. The list leaves out further states, from +10.7 up.", "It is a half-metal, with its gap in the minority spin. r²SCAN puts europium's filled 4f states too high, which often closes a gap, and then makes its magnetic order and spin polarisation unreliable. In that functional the crystal's electrons nearly fill whole bands, so the real one may well be a semiconductor.", "Spin–orbit coupling takes the ground state's density of states at the Fermi level from 1.02 to 1.40 per eV per atom. So large a change may come from a sharp peak, and is then unreliable.", "r²SCAN+rVV10 can choose the wrong magnetic order in a metal."]}}